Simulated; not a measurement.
{"property": "local vibrational modes of a defect", "host": "rock-salt MgO", "formula": "MgO", "defect": "N on a site of O paired with an interstitial H", "symbol": "N_O–H_i", "charge": "0", "space_group_of_the_host": "Fm-3m", "series": ["Local modes of an interstitial H paired with another defect, in rock-salt MgO", "Local modes of N_O–H_i in rock-salt MgO, by charge", "Local modes of N_O–H_i(0) across hosts"], "method": "Every value is calculated by DFT, and not measured, in the plane-wave PAW program VASP 6.6.1, and is in the meta-GGA r²SCAN unless it's under another method's name. The cell has 78 sites, on the lattice of r²SCAN in our DFT code, with one mean-value k-point, a cutoff of 500 eV and the PAW files H_GW, Mg, N_GW_new and O_GW_new. Each run began with a rough one in PBEsol. The form and spin that it starts from were the lowest at this charge in HSE06, in a search of many sites, shapes and spins in our DFT code, on an earlier build, in which this charge is stable for some Fermi levels. That leaves out states whose carrier spreads into the host's bands. Such a search misses a lower form in about 4% of cases. r²SCAN relaxed that start, and moved each light atom (H#1 and N#2) by ±0.02 Å along three axes. The other force constants began as the perfect supercell's in r²SCAN, with guessed springs for new bonds. Those that a local mode needs were then calculated, by further moves along it, until at least 95% of it lay along calculated moves. That analysis is by our own code. To compare methods, the screened hybrid HSE06 and the GGAs PBEsol and RPBE were each set to relax the defect in that cell, and to move it there along the highest of those modes, up to three (only the highest of a degenerate set), allowing for a small change in their shape. All keep that one lattice. Each method's own would change its values. A stretch's anharmonic levels solve Schrödinger's equation on r²SCAN's curve along that mode alone. That leaves out its coupling to bends, rotation and the neighbours' own motion, which matters most for H between two atoms or in a strong hydrogen bond. There is no dispersion term, spin–orbit coupling, temperature or zero-point expansion of the lattice.", "lab_check": "For modes of H, r²SCAN passed a check against 43 measured lines, mostly stretches, in Si, Ge, III–V and II–VI compounds and oxides. Taking the anharmonic fundamental where one is given, it was 3.3% off on average and 12% at worst, and its changes between defects in one host were 15% off, with the right sign in all 61 that were over 3%. Ten of those stretches have only a harmonic value, which was 5% too high on average. With the same anharmonic shifts, HSE06 was about 4% off (mostly too high), PBEsol 6% (mostly too low) and RPBE 3%. For modes of heavier atoms, r²SCAN passed a check against 45 measured lines in semiconductors, with none in an oxide. It found no mode for one. Its harmonic values of the rest were 2.0% off on average and 9% at worst, and its changes between defects in one host were 8% off, with the right sign in 269 of the 270 that were over 3%. HSE06 was about 2% off, and PBEsol and RPBE 3 to 4% too low. Over both H and heavier atoms, 45 isotope shifts were 4.6% off. Most of the measured lines were read in abstracts, reviews and tables, and no mode in a gap of the host's bands was among them.", "known_error": "In 95 defects in oxides, nitrides and other crystals with wide gaps, a cell of about twice this size changed local modes by 0.5% on average and 2.6% at most, but for one that relaxed otherwise. A 2×2×2 k-mesh changed those of about 120 defects by 0.2% on average and 3% at most. Harder PAW files at 950 eV changed 115 defects' modes by 0.5% on average and 7% at most. Moving every atom changed three defects' by at most 0.2%. A mode near a band's edge can count as local in one cell and not in another, and one can be missed if it's weakly localised, above all in a gap, or if it lies mostly on a displaced neighbour. Under 1,000 cm⁻¹ HSE06's values, which come from its forces, are now and then rough. ", "definitions": "A local mode here lies outside the perfect crystal's phonon bands (over 1% above their top, or in a gap and 2.5% clear of them), and has at least 30% of its kinetic energy on the light atoms and their neighbours. The defect's other atoms may have modes of their own, which are given apart, and only where they were calculated and lie over 2% above the bands. The point group is that of the atoms within about 3 Å of the defect, to 0.05 Å. Modes that it makes degenerate are given as one, at their mean, since the cell's shape and its k-points can split them, and can lower the point group too. Wavenumbers are harmonic unless they're called anharmonic, and are for each element's commonest isotope. Whether a mode shows in infrared absorption or Raman scattering isn't calculated. A light atom's force constants and own wavenumbers are with every other atom held, along its three principal axes, and aren't lines of a spectrum. Its quartiles are those of the wavenumbers among which its kinetic energy along that axis is shared once all atoms move. Inside the host's bands these are rough, since they rest mostly on the perfect crystal's force constants, and are no sharp lines. A small v is a vacancy.", "structure_in_r²SCAN": {"shape": "One H lies between the sites, with 1 N at 1.01 Å, 3 Mg at 1.86 Å and 3 O at 2.23 Å. One N lies on a 6-fold site of O, with 1 H at 1.01 Å and 6 Mg at 2.10 to 2.21 Å. Those two atoms are 1.01 Å apart.", "point_group": "C3v", "atoms_Å": {"H#1": "0.000 0.000 0.000", "N#2": "-0.583 0.584 -0.582", "Mg#3": "-0.641 -1.622 -0.639", "Mg#4": "-0.641 0.641 1.622", "Mg#5": "1.622 0.641 -0.639", "Mg#6": "-0.569 2.687 -0.569", "Mg#7": "-2.687 0.571 -0.569", "Mg#8": "-0.570 0.571 -2.687", "O#9": "1.518 -1.519 -0.587"}, "largest_force_left_eV/Å": 0.008}, "electrons_in_r²SCAN": {"net_spin_μB": 0, "least_gap_within_one_spin_at_the_k_point_eV": 6.03, "energies_of_other_net_spins_above_it_unrelaxed_eV": {"2 μB": 6.24}}, "top_of_the_host's_phonon_bands_in_r²SCAN": "703 cm⁻¹, from the force constants of a perfect cell of 160 sites. Those lack the long-range field of the longest longitudinal optical waves, which may lie higher, or in a gap. Without that field a gap among the optical bands can also close, and a mode in it then isn't listed.", "local_modes": [{"r²SCAN_wavenumber_cm⁻¹": 3464, "degeneracy": 1, "lies": "393% above the host's phonon bands", "motion": "It mainly stretches N#2–H#1.", "shares_of_its_kinetic_energy": {"H#1": 0.93, "N#2": 0.07}, "moves_for_a_longest_of_1": {"H#1": "0.58 -0.58 0.58", "N#2": "-0.04 0.04 -0.04"}, "changes_of_bonds_with_those_moves": {"H#1–N#2": 1.07, "H#1–Mg#3": -0.11, "H#1–Mg#5": -0.11, "H#1–Mg#4": -0.1}, "direction_of_H#1's_move": "0° from a ⟨111⟩ direction", "isotopes_in_r²SCAN": [{"change": "D in place of H at H#1", "wavenumber_cm⁻¹": 2532, "shift_cm⁻¹": -931.8, "ratio_of_H's_to_D's": 1.368}, {"change": "¹⁵N in place of ¹⁴N at N#2", "wavenumber_cm⁻¹": 3456, "shift_cm⁻¹": -7.7}], "anharmonic_in_r²SCAN": {"fundamental_cm⁻¹": 3299, "change_from_the_harmonic_%": -4.8, "first_overtone_cm⁻¹": 6429, "fundamental_with_D_cm⁻¹": 2444, "ratio_of_H's_to_D's": 1.35, "change_in_N#2–H#1_in_Å_and_energy_in_eV": ["-0.259 2.682", "-0.130 0.473", "0.000 0.000", "0.130 0.263", "0.259 0.808", "0.389 1.416", "0.518 1.995"]}, "by_method_cm⁻¹": {"r²SCAN": 3464, "HSE06": 3502, "PBEsol": 3304, "RPBE": 3368}, "methods'_range_as_%_of_their_mean": 5.8}, {"r²SCAN_wavenumber_cm⁻¹": 1201, "degeneracy": 2, "split_in_this_cell_into_cm⁻¹": [1202, 1199], "lies": "71% above the host's phonon bands", "motion": "H#1 moves across its bond to N#2: a bend, or wag.", "shares_of_its_kinetic_energy": {"H#1": 0.94}, "isotopes_in_r²SCAN": [{"change": "D in place of H at H#1", "wavenumber_cm⁻¹": 875, "shift_cm⁻¹": -325.6, "ratio_of_H's_to_D's": 1.372}], "by_method_cm⁻¹": {"r²SCAN": 1202, "HSE06": 1208, "PBEsol": 1210, "RPBE": 1211}, "methods'_range_as_%_of_their_mean": 0.7}], "light_atoms_in_r²SCAN": [{"atom": "H#1", "neighbours_Å": {"N#2": 1.01, "Mg#3": 1.857, "Mg#5": 1.857, "Mg#4": 1.859}, "nearest_N_O_or_F_that_it_faces": "O#9, at 2.23 Å from it and 2.97 Å from N#2, with an angle of 130° at the H", "principal_axes": [{"axis": "-0.58 0.58 -0.58", "force_constant_eV/Å²": 41.6, "own_wavenumber_cm⁻¹": 3348, "quartiles_cm⁻¹": [3460, 3460, 3460]}, {"axis": "0.65 0.75 0.10", "force_constant_eV/Å²": 5.09, "own_wavenumber_cm⁻¹": 1172, "quartiles_cm⁻¹": [1200, 1200, 1200]}, {"axis": "-0.49 0.31 0.81", "force_constant_eV/Å²": 5.05, "own_wavenumber_cm⁻¹": 1168, "quartiles_cm⁻¹": [1200, 1200, 1200]}], "harmonic_zero_point_energy_saved_by_D_meV": 100}, {"atom": "N#2", "neighbours_Å": {"H#1": 1.01, "Mg#7": 2.104, "Mg#6": 2.104, "Mg#8": 2.105, "Mg#4": 2.206, "Mg#5": 2.207, "Mg#3": 2.207}, "principal_axes": [{"axis": "-0.58 0.58 -0.58", "force_constant_eV/Å²": 52.6, "own_wavenumber_cm⁻¹": 1011, "quartiles_cm⁻¹": [390, 490, 580]}, {"axis": "0.53 0.80 0.28", "force_constant_eV/Å²": 13.3, "own_wavenumber_cm⁻¹": 509, "quartiles_cm⁻¹": [440, 500, 580]}, {"axis": "0.62 -0.15 -0.77", "force_constant_eV/Å²": 13.3, "own_wavenumber_cm⁻¹": 509, "quartiles_cm⁻¹": [430, 500, 580]}]}], "bonds_by_method_Å": {"H#1–N#2": {"r²SCAN": 1.01, "HSE06": 1.009, "PBEsol": 1.026, "RPBE": 1.018}, "H#1···O#9": {"r²SCAN": 2.226, "HSE06": 2.223, "PBEsol": 2.207, "RPBE": 2.216}}, "host_crystal": {"primitive_cell_Å": ["2.1019 -2.1019 0.0000", "-2.1019 0.0000 -2.1019", "2.1019 2.1019 0.0000"], "supercell_matrices": {"78 sites": [[-1, 3, 1], [1, 3, 4], [4, 3, 2]]}}, "run_times": ["r²SCAN relaxation, force constants and local modes, in VASP, in the small cell (79 atoms): 1,561 s on 16 vCPUs (AMD EPYC).", "HSE06 relaxation and displacements, in VASP, in the small cell (79 atoms): 777 s on 32 vCPUs (AMD EPYC).", "PBEsol relaxation and displacements, in VASP, in the small cell (79 atoms): 187 s on 16 vCPUs (AMD EPYC).", "RPBE relaxation and displacements, in VASP, in the small cell (79 atoms): 78 s on 16 vCPUs (Intel Xeon).", "r²SCAN single point at another spin, in VASP, in the small cell (79 atoms): 108 s on 16 vCPUs (AMD EPYC)."]}